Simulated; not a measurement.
{"material": "Pm-3m YZn(110) on R-3m Sr₂NBr(10-14)", "family": "metals on semiconductors and insulators", "design": {"substrate": "Sr2NBr", "film": "YZn", "fit": 1}, "method": "One abrupt interface between two stoichiometric slabs in vacuum, at 0 K, with the film strained to the substrate. Indices are on the axes of each space group's standard setting. Each crystal was relaxed beforehand in r²SCAN+rVV10 in VASP. The learned potential PET-MAD ranked its faces and endings, and with D3 chose the arrangement, and but for magnetic metals and some other magnets set the film's thinning and inner displacements and each slab's far face, which DFT holds as they are. r²SCAN+rVV10 in our DFT code (PAW, 480 eV, dipole correction) relaxed up to 6 Å on each side of the interface, and the same atoms of each slab alone, for up to three pairs of endings. The values are those of the pair with the highest work of separation less the cost of its two cuts, which is the potential's less what the bare slabs gain in DFT. Band edges are those of the unstrained bulk crystals in HSE06, plus any spin–orbit shift from r²SCAN in VASP, lined up by the atoms' potentials in each slab's middle, and followed to the interface along any field there.", "check_against_measurements": {"summary": "The barriers were compared with published measurements on 249 pairs, whatever face was measured and with a pair's two barriers related by its measured gap, and were 0.45 eV off for electrons and 0.53 for holes (root mean square), with the largest misses on wide gaps. Their differences between two substrates under one metal beat predicting none, though for electrons only narrowly without the gaps of over 5 eV, but those between two metals on one substrate didn't: they were 0.44 eV off against 0.38, though 70% of those measured at 0.2 eV or more had the right sign. The works were compared with those of 62 pairs, mostly from liquid drops on ceramics or glass and then raised by 28% (the median by which the solid metals' calculated surface energies exceed their liquids' measured surface tensions), and were 0.76 J/m² too high on average, most of all on nitrides, SiC and diamond, and their differences were worse than predicting none (1.04 against 0.54 J/m²). The dipole is unchecked. Where two metals' barriers were calculated to differ by 0.65 eV or more, the measured difference was typically a third of that, so a ranking of metals is the calculation's, and may not hold in real contacts. The 25 electron barriers that were calculated at 0.6 eV or less, with 1.5 eV or more for holes, were 0.5 eV too low on average. About a fifth of the library was added after this comparison: most of its magnets, ordered alloys and semimetals, every crystal of over 24 atoms, and those with Pr, Nd or a noble gas. Eleven electron barriers with those metals, seven of them Cr's, were then 0.77 eV off, or 0.43 without Cr on BN, which was 2.2 eV too low. Three more were stopped unfinished.", "properties": {"electron barrier": {"bar": "missed, with an error in a change of substrate of 0.63 eV, against a bar of 0.40 and 1.31 for predicting no change", "least_change_taken_as_resolved": "0.65 eV"}, "hole barrier": {"bar": "missed, with an error in a change of substrate of 0.80 eV, against a bar of 0.40 and 1.71 for predicting no change", "least_change_taken_as_resolved": "0.8 eV"}}, "failed": {"a barrier's change between two metals on one substrate": "an error of 0.44 eV, against a bar of 0.40 and 0.38 for predicting no change", "work of separation": "an error in a change of 1.04 J/m², against a bar of 0.45 and 0.54 for predicting no change"}}, "known_limit": "Against measurements of liquid metals on crystals with a gap, this method's works of separation did worse than predicting no change. They are those of ideal, clean faces, and can be many times the measured ones, above all on diamond, SiC and nitrides. Our DFT code often warns that a k-mesh, which is shifted off Γ, lacks the crystal's symmetry. For 107 bulk crystals with that warning, the HSE06 gaps were within 0.1 eV of VASP's. Its effect on the slabs is untested.", "warnings": ["Nothing tests how far the two crystals would react in time, or whether this interface could be grown. Other faces, endings or oxygen contents can give very different values."], "caution": "Some of these results are doubtful; see the notes after them.", "substrate": {"formula": "Sr2NBr", "space_group": "R-3m", "lattice_lengths_A": [3.923, 3.923, 21.849], "face": "(10-14)", "cells_in_the_ending": 1, "outer_planes_before_relaxing": "SrNBr, Sr at 0.5 Å, SrNBr at 3.1 Å", "on_the_relaxed_bare_face": "each element's outermost atom lies at a depth of 0.0 Å for Br, 0.1 Å for Sr and 0.5 Å for N", "hse06_gap_eV": 2.88, "r2scan_rvv10_gap_without_spin_orbit_coupling_eV": 2.2, "spin_orbit_coupling_included": true, "bare_ionisation_energy_eV": 3.74, "bare_electron_affinity_eV": 0.86}, "film": {"formula": "YZn", "space_group": "Pm-3m", "lattice_lengths_A": [3.553, 3.553, 3.553], "face": "(110)", "cells_in_the_ending": 1, "outer_planes_before_relaxing": "YZn, YZn at 2.5 Å", "on_the_relaxed_bare_face": "each element's outermost atom lies at a depth of 0.0 Å for Y and 0.2 Å for Zn", "note": "The lattice lengths are the unstrained crystal's, and the bare levels the strained film's.", "bare_work_function_eV": 3.61}, "fit": "6 cells of YZn(110) on 3 of Sr₂NBr(10-14), with [1-12] along [20-2-1], in 100.9 Å² and 144 atoms; the film is strained by −1.5% and −4.4% in the plane and +2.1% along its normal", "values": {"electron_barrier_eV": 0.96, "hole_barrier_eV": 1.92, "work_of_separation_J_per_m2": 0.88, "shortest_distance_across_A": 2.08, "interface_dipole_eV": 1.79}, "standard_errors": {}, "definitions": {"electron_barrier_eV": "The substrate's conduction edge less the Fermi level.", "hole_barrier_eV": "The Fermi level less the substrate's valence edge.", "work_of_separation_J_per_m2": "The energy to part the interface into two relaxed slabs, with the film still strained.", "shortest_distance_across_A": "The shortest distance between an atom of the substrate and one of the film.", "interface_dipole_eV": "How far joining raises the film's levels against the substrate's, from where a common vacuum level puts them."}, "search": ["the learned potential PET-MAD, with D3's dispersion, relaxed 32 placings, and has a work of separation of 0.94 J/m² for this one", "Sr₂NBr ends, before relaxing and in one cell of its face, in SrNBr, Sr at 0.5 Å, SrNBr at 3.1 Å", "YZn ends, before relaxing and in one cell of its face, in YZn, YZn at 2.5 Å"], "other_endings": [], "bonding": "shortest distance across 2.08 Å (Zn–N, the film's atom first); contacts within 1.17 times their covalent radii and 0.7 Å of both atoms' shortest: Zn–N 1.0 per nm² at 2.08 Å, Y–N 2.0 per nm² at 2.25–2.27 Å, Zn–Sr 3.0 per nm² at 3.26–3.61 Å, Y–Sr 4.0 per nm² at 3.49–3.94 Å", "structure": {"cell_A": [[0.0, 8.577, 0.0], [-11.769, 0.0, 0.0], [0.0, 0.0, 44.8]], "symbols": "Sr N Br Sr Sr N Br Sr Sr N Br Sr Sr N Br Sr Sr N Br Sr Sr N Br Sr Sr N Br Sr Sr N Br Sr Sr N Br Sr Sr N Br Sr Sr N Br Sr Sr N Br Sr Sr N Br Sr Sr N Br Sr Sr N Br Sr Sr N Br Sr Sr N Br Sr Sr N Br Sr Sr N Br Sr Sr N Br Sr Sr N Br Sr Y Zn Y Zn Y Zn Y Zn Y Zn Y Zn Y Zn Y Zn Y Zn Y Zn Y Zn Y Zn Y Zn Y Zn Y Zn Y Zn Y Zn Y Zn Y Zn Y Zn Y Zn Y Zn Y Zn Y Zn Y Zn Y Zn Y Zn Y Zn Y Zn Y Zn", "substrate_atoms": 84, "positions_from_the_learned_potential_A": [[-5.88, 4.69, 6.93], [-3.93, 6.23, 7.34], [-3.93, 2.0, 6.9], [-5.89, 8.01, 7.37], [-3.93, 6.43, 9.81], [-5.89, 8.18, 10.0], [-5.89, 3.85, 9.99], [-3.92, 1.31, 10.21], [-5.88, 8.25, 12.62], [-3.92, 1.4, 12.88], [-3.92, 5.69, 12.88], [-5.88, 3.13, 13.14], [-3.92, 1.46, 15.5], [-5.88, 3.19, 15.76], [-5.88, 7.48, 15.76], [-3.92, 4.92, 16.02], [-5.88, 3.26, 18.39], [-3.92, 4.99, 18.65], [-3.92, 0.7, 18.65], [-5.88, 6.72, 18.91], [-3.92, 5.06, 21.24], [-5.91, 6.82, 21.54], [-5.89, 2.49, 21.49], [-3.92, 8.52, 21.75], [-5.88, 6.82, 24.1], [-7.72, 0.04, 24.67], [-3.95, 4.35, 24.39], [-5.85, 1.89, 24.57], [-1.96, 4.69, 6.93], [-0.0, 6.23, 7.34], [-0.0, 2.0, 6.9], [-1.96, 8.01, 7.37], [-0.0, 6.43, 9.81], [-1.96, 8.18, 10.0], [-1.96, 3.85, 9.99], [-11.77, 1.31, 10.21], [-1.96, 8.25, 12.62], [-0.0, 1.4, 12.88], [-0.0, 5.69, 12.88], [-1.96, 3.13, 13.14], [-0.0, 1.46, 15.5], [-1.96, 3.19, 15.76], [-1.96, 7.48, 15.76], [-0.0, 4.92, 16.02], [-1.96, 3.26, 18.39], [-0.0, 4.99, 18.65], [-0.0, 0.7, 18.65], [-1.96, 6.72, 18.91], [-11.75, 5.06, 21.29], [-1.96, 6.79, 21.57], [-1.94, 2.49, 21.47], [-11.77, 8.47, 21.8], [-2.02, 6.77, 24.19], [-3.93, 0.12, 24.29], [-11.69, 4.39, 24.35], [-1.97, 1.85, 24.47], [-9.81, 4.69, 6.93], [-7.85, 6.23, 7.34], [-7.85, 2.0, 6.9], [-9.81, 8.01, 7.37], [-7.85, 6.43, 9.81], [-9.81, 8.18, 10.0], [-9.81, 3.85, 9.99], [-7.84, 1.31, 10.21], [-9.81, 8.25, 12.62], [-7.85, 1.4, 12.88], [-7.85, 5.69, 12.88], [-9.81, 3.13, 13.14], [-7.85, 1.46, 15.5], [-9.81, 3.19, 15.76], [-9.81, 7.48, 15.76], [-7.85, 4.92, 16.02], [-9.81, 3.26, 18.39], [-7.85, 4.99, 18.65], [-7.85, 0.7, 18.65], [-9.81, 6.72, 18.91], [-7.86, 5.06, 21.26], [-9.8, 6.86, 21.62], [-9.84, 2.44, 21.59], [-7.86, 8.52, 21.77], [-9.72, 6.87, 24.36], [-0.15, 0.03, 24.66], [-7.9, 4.26, 24.23], [-9.92, 1.69, 24.83], [-4.87, 5.54, 37.9], [-3.89, 8.4, 37.69], [-2.91, 6.97, 35.24], [-5.85, 6.97, 35.4], [-4.88, 5.54, 32.73], [-3.9, 8.4, 32.73], [-2.8, 7.09, 30.04], [-5.79, 6.89, 30.18], [-4.83, 5.7, 27.66], [-3.94, 8.51, 26.29], [-10.76, 5.54, 37.9], [-9.78, 8.4, 37.69], [-8.8, 6.97, 35.24], [-11.74, 6.97, 35.4], [-10.76, 5.54, 32.73], [-9.78, 8.4, 32.73], [-8.7, 6.94, 30.17], [-11.66, 6.97, 30.0], [-10.76, 5.39, 27.67], [-9.84, 8.33, 27.92], [-6.83, 8.4, 37.9], [-5.85, 2.68, 37.69], [-4.87, 1.25, 35.24], [-7.81, 1.25, 35.4], [-6.84, 8.4, 32.73], [-5.86, 2.68, 32.73], [-5.01, 1.12, 30.05], [-7.88, 1.18, 30.23], [-7.21, 8.39, 26.87], [-5.91, 2.72, 27.69], [-0.95, 8.4, 37.9], [-11.74, 2.68, 37.69], [-10.76, 1.25, 35.24], [-1.93, 1.25, 35.4], [-0.95, 8.4, 32.73], [-11.74, 2.68, 32.73], [-10.87, 1.22, 30.2], [-1.99, 1.29, 30.28], [-0.68, 8.41, 26.86], [-0.04, 2.61, 27.67], [-8.79, 2.68, 37.9], [-7.81, 5.54, 37.69], [-6.83, 4.11, 35.24], [-9.77, 4.11, 35.4], [-8.8, 2.68, 32.73], [-7.82, 5.54, 32.73], [-6.78, 4.07, 30.22], [-9.79, 4.15, 30.31], [-8.79, 2.71, 28.0], [-7.75, 5.56, 27.69], [-2.91, 2.68, 37.9], [-1.93, 5.54, 37.69], [-0.95, 4.11, 35.24], [-3.89, 4.11, 35.4], [-2.91, 2.68, 32.73], [-1.93, 5.54, 32.73], [-0.94, 4.15, 30.22], [-3.88, 4.18, 30.17], [-2.94, 2.54, 27.88], [-1.86, 5.51, 27.71]], "relaxed_positions_A": [[-5.88, 4.69, 6.93], [-3.93, 6.23, 7.34], [-3.93, 2.0, 6.9], [-5.89, 8.01, 7.37], [-3.93, 6.43, 9.81], [-5.89, 8.18, 10.0], [-5.89, 3.85, 9.99], [-3.92, 1.31, 10.21], [-5.88, 8.25, 12.62], [-3.92, 1.4, 12.88], [-3.92, 5.69, 12.88], [-5.88, 3.13, 13.14], [-3.92, 1.46, 15.5], [-5.88, 3.19, 15.76], [-5.88, 7.48, 15.76], [-3.92, 4.92, 16.02], [-5.88, 3.26, 18.39], [-3.92, 4.99, 18.65], [-3.92, 0.7, 18.65], [-5.88, 6.72, 18.91], [-3.93, 5.05, 21.25], [-5.9, 6.8, 21.5], [-5.88, 2.47, 21.47], [-3.92, 8.51, 21.73], [-5.85, 6.81, 24.12], [-7.72, 0.01, 24.67], [-3.96, 4.35, 24.35], [-5.85, 1.88, 24.56], [-1.96, 4.69, 6.93], [-0.0, 6.23, 7.34], [-0.0, 2.0, 6.9], [-1.96, 8.01, 7.37], [-0.0, 6.43, 9.81], [-1.96, 8.18, 10.0], [-1.96, 3.85, 9.99], [-11.77, 1.31, 10.21], [-1.96, 8.25, 12.62], [0.0, 1.4, 12.88], [0.0, 5.69, 12.88], [-1.96, 3.13, 13.14], [0.0, 1.46, 15.5], [-1.96, 3.19, 15.76], [-1.96, 7.48, 15.76], [0.0, 4.92, 16.02], [-1.96, 3.26, 18.39], [0.0, 4.99, 18.65], [0.0, 0.7, 18.65], [-1.96, 6.72, 18.91], [-11.75, 5.06, 21.29], [-1.95, 6.78, 21.53], [-1.95, 2.48, 21.46], [-11.76, 8.46, 21.85], [-2.03, 6.77, 24.18], [-3.93, 0.1, 24.22], [-11.72, 4.37, 24.29], [-2.01, 1.85, 24.49], [-9.81, 4.69, 6.93], [-7.85, 6.23, 7.34], [-7.85, 2.0, 6.9], [-9.81, 8.01, 7.37], [-7.85, 6.43, 9.81], [-9.81, 8.18, 10.0], [-9.81, 3.85, 9.99], [-7.84, 1.31, 10.21], [-9.81, 8.25, 12.62], [-7.85, 1.4, 12.88], [-7.85, 5.69, 12.88], [-9.81, 3.13, 13.14], [-7.85, 1.46, 15.5], [-9.81, 3.19, 15.76], [-9.81, 7.48, 15.76], [-7.85, 4.92, 16.02], [-9.81, 3.26, 18.39], [-7.85, 4.99, 18.65], [-7.85, 0.7, 18.65], [-9.81, 6.72, 18.91], [-7.87, 5.06, 21.27], [-9.8, 6.85, 21.57], [-9.84, 2.42, 21.57], [-7.86, 8.5, 21.82], [-9.74, 6.85, 24.46], [-0.15, 0.01, 24.65], [-7.9, 4.25, 24.21], [-9.92, 1.7, 24.88], [-4.86, 5.52, 37.95], [-3.88, 8.38, 37.74], [-2.9, 6.94, 35.3], [-5.84, 6.95, 35.45], [-4.87, 5.52, 32.79], [-3.89, 8.38, 32.79], [-2.77, 7.06, 30.03], [-5.76, 6.88, 30.27], [-4.85, 5.67, 27.76], [-3.95, 8.49, 26.29], [-10.75, 5.52, 37.95], [-9.77, 8.38, 37.74], [-8.79, 6.94, 35.3], [-11.73, 6.95, 35.45], [-10.75, 5.52, 32.79], [-9.77, 8.38, 32.79], [-8.66, 6.94, 30.21], [-11.64, 6.99, 30.16], [-10.76, 5.45, 27.85], [-9.82, 8.33, 27.92], [-6.82, 8.38, 37.95], [-5.84, 2.66, 37.74], [-4.86, 1.23, 35.3], [-7.8, 1.23, 35.45], [-6.83, 8.38, 32.79], [-5.85, 2.66, 32.79], [-4.98, 1.1, 30.08], [-7.85, 1.16, 30.27], [-7.18, 8.37, 26.85], [-5.93, 2.72, 27.71], [-0.94, 8.38, 37.95], [-11.73, 2.66, 37.74], [-10.75, 1.23, 35.3], [-1.92, 1.23, 35.45], [-0.94, 8.38, 32.79], [-11.73, 2.66, 32.79], [-10.86, 1.23, 30.22], [-1.96, 1.24, 30.33], [-0.69, 8.42, 26.85], [-0.05, 2.67, 27.68], [-8.78, 2.66, 37.95], [-7.8, 5.52, 37.74], [-6.82, 4.09, 35.3], [-9.76, 4.09, 35.45], [-8.79, 2.66, 32.79], [-7.81, 5.52, 32.79], [-6.8, 4.05, 30.27], [-9.78, 4.13, 30.37], [-8.8, 2.67, 28.05], [-7.75, 5.48, 27.71], [-2.9, 2.66, 37.95], [-1.92, 5.52, 37.74], [-0.94, 4.09, 35.3], [-3.88, 4.09, 35.45], [-2.9, 2.66, 32.79], [-1.92, 5.52, 32.79], [-0.96, 4.12, 30.27], [-3.9, 4.16, 30.26], [-2.94, 2.51, 27.96], [-1.86, 5.4, 27.68]], "largest_force_eV_per_A": 0.063}, "notes_on_the_results": {"warnings": ["The joined cell has rearranged, moving an atom of Zn in YZn by 1.4 Å, and another search could end elsewhere."]}, "run_times": ["structure search with the learned potential PET-MAD and D3 (144 atoms): 108 s on 16 vCPUs (Intel Xeon).", "r²SCAN+rVV10 potentials and edges of a bulk crystal in our DFT code (4 atoms): 6 s on 16 vCPUs (Intel Xeon).", "HSE06 band edges of a bulk crystal in our DFT code (4 atoms): 7 s on 16 vCPUs (AMD EPYC).", "r²SCAN+rVV10 relaxation of a slab in our DFT code, 3 runs (60 to 144 atoms): 38 to 577 s each on 16 vCPUs (AMD EPYC, Intel Xeon).", "r²SCAN+rVV10 single point of a slab in our DFT code (144 atoms): 237 s on 60 vCPUs (Intel Xeon).", "r²SCAN+rVV10 single point of a slab in our DFT code, 2 runs (60 to 84 atoms): 37 to 86 s each on 16 vCPUs (AMD EPYC, Intel Xeon)."]}